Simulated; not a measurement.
{"material": "amorphous Si₇₇Ta₂₃ oxynitride with 37% N", "family": "silicate, aluminate and oxynitride glasses", "design": {"Al": 0, "Mg": 0, "Sr": 0, "La": 0, "Y": 0, "Sc": 0, "Ta": 23, "Ti": 0, "nitrogen": 37}, "nominal_atomic_percent": {"Si": 27.65, "Ta": 8.26, "O": 40.38, "N": 23.71}, "method": "One small cell of this glass, which a learned potential quenched from the melt. r²SCAN in the DFT code relaxed the atoms without spin, in a cell whose volume the potential had set, and HSE06 was run on the result. A gap lies between a cell's highest filled and lowest empty levels at Γ, so tail and defect states count. The formation energy is from the elements' crystals and O₂ and N₂ molecules, with no correction. The quench is many orders of magnitude faster than any real melt's, and the glass has no hydrogen or pores, so a deposited film may be denser or lighter. This composition may crystallise, unmix or lose nitrogen when it is really melted.", "check_against_measurements": "None of these values has been checked against measurements.", "atoms_in_the_cell": {"N": 19, "O": 33, "Si": 22, "Ta": 7}, "shows_crystalline_order": false, "formation_energy_ev_per_atom": -2.1, "r2scan_gap_ev": 1.006, "hse06_gap_ev": 1.814, "relaxation": {"converged": true, "steps": 9, "energy_change_ev": -0.265, "largest_force_left_ev_per_angstrom": 0.064}, "structure_from_the_learned_potential": {"cubic_cell_side_angstrom": 10.353, "positions_angstrom": {"N": [[9.715, 8.148, 9.88], [7.38, 2.092, 5.341], [5.728, 7.204, 5.096], [3.291, 5.757, 4.523], [3.307, 8.269, 6.104], [1.78, 2.833, 9.177], [1.806, 8.272, 8.742], [3.28, 1.089, 1.801], [9.607, 9.031, 7.517], [4.024, 5.674, 9.569], [9.905, 3.894, 7.802], [2.421, 6.305, 1.544], [2.208, 4.062, 6.465], [4.742, 0.518, 9.735], [8.989, 7.821, 4.987], [4.754, 4.83, 1.82], [0.87, 0.407, 9.55], [9.985, 5.296, 5.738], [6.81, 8.851, 10.15]], "O": [[7.925, 1.368, 2.709], [3.039, 0.096, 7.526], [0.971, 9.136, 5.319], [8.715, 6.36, 7.942], [4.791, 7.511, 1.019], [7.033, 7.895, 2.377], [6.848, 9.896, 4.357], [0.134, 1.004, 2.077], [9.127, 2.189, 0.236], [5.76, 2.369, 1.309], [4.49, 8.38, 8.542], [4.197, 6.065, 7.122], [8.683, 5.807, 3.334], [6.577, 3.806, 3.596], [5.558, 9.997, 1.773], [5.247, 1.43, 3.756], [4.961, 3.835, 5.621], [0.785, 6.54, 3.649], [2.945, 0.254, 4.428], [10.253, 2.548, 5.538], [7.417, 4.574, 6.309], [1.398, 5.587, 9.244], [7.476, 4.48, 1.311], [2.8, 8.165, 3.542], [9.886, 5.784, 0.972], [3.052, 2.875, 4.076], [4.125, 2.986, 8.201], [1.355, 8.782, 1.241], [6.796, 9.514, 7.805], [9.199, 0.189, 5.308], [9.598, 3.502, 2.395], [6.475, 6.757, 8.536], [9.112, 1.427, 7.625]], "Si": [[0.354, 9.145, 8.837], [6.554, 3.649, 5.233], [4.176, 6.839, 5.6], [8.898, 4.932, 1.964], [4.909, 6.638, 8.514], [8.939, 1.628, 5.988], [0.491, 3.907, 6.268], [6.042, 8.513, 1.251], [2.507, 9.098, 4.837], [9.758, 6.362, 4.447], [4.915, 0.983, 1.086], [3.012, 8.787, 7.709], [9.786, 9.118, 5.829], [5.744, 9.561, 9.034], [6.856, 1.13, 3.977], [8.833, 5.069, 7.016], [9.185, 2.012, 1.901], [3.625, 1.432, 3.542], [2.368, 6.591, 3.26], [4.055, 6.005, 0.953], [6.063, 3.91, 1.997], [3.4, 4.112, 5.114]], "Ta": [[1.516, 0.214, 1.094], [10.149, 2.271, 8.99], [0.91, 6.907, 0.196], [7.112, 8.063, 4.26], [3.224, 1.49, 8.785], [8.114, 8.066, 8.655], [2.744, 4.491, 8.423]]}}, "structure_relaxed_by_dft": {"cubic_cell_side_angstrom": 10.353, "positions_angstrom": {"N": [[9.717, 8.102, 9.878], [7.385, 2.059, 5.34], [5.798, 7.198, 5.017], [3.341, 5.772, 4.514], [3.37, 8.3, 6.077], [1.731, 2.852, 9.203], [1.829, 8.27, 8.733], [3.287, 1.082, 1.797], [9.609, 9.065, 7.534], [3.978, 5.654, 9.52], [9.891, 3.934, 7.818], [2.415, 6.334, 1.53], [2.219, 4.087, 6.458], [4.712, 0.503, 9.734], [9.044, 7.838, 4.984], [4.711, 4.809, 1.804], [0.903, 0.412, 9.592], [9.986, 5.274, 5.707], [6.824, 8.902, 10.143]], "O": [[7.896, 1.376, 2.701], [3.024, 0.103, 7.526], [1.009, 9.154, 5.37], [8.685, 6.438, 7.791], [4.793, 7.487, 0.945], [7.036, 7.839, 2.301], [6.873, 9.848, 4.32], [0.108, 1.043, 2.113], [9.105, 2.241, 0.26], [5.754, 2.347, 1.31], [4.511, 8.373, 8.506], [4.307, 6.101, 7.081], [8.647, 5.87, 3.369], [6.55, 3.82, 3.6], [5.534, 9.96, 1.779], [5.253, 1.417, 3.767], [4.962, 3.784, 5.638], [0.816, 6.491, 3.64], [2.937, 0.279, 4.413], [10.25, 2.558, 5.58], [7.427, 4.54, 6.279], [1.347, 5.592, 9.261], [7.447, 4.516, 1.332], [2.784, 8.179, 3.534], [9.885, 5.762, 1.046], [3.066, 2.901, 4.059], [4.058, 2.949, 8.269], [1.298, 8.803, 1.24], [6.804, 9.487, 7.775], [9.226, 0.191, 5.308], [9.542, 3.521, 2.48], [6.492, 6.749, 8.693], [9.132, 1.44, 7.647]], "Si": [[0.362, 9.105, 8.838], [6.555, 3.613, 5.224], [4.253, 6.868, 5.577], [8.846, 4.944, 2.024], [4.938, 6.623, 8.517], [8.949, 1.613, 5.997], [0.495, 3.921, 6.282], [6.035, 8.491, 1.215], [2.524, 9.116, 4.832], [9.793, 6.383, 4.455], [4.915, 0.955, 1.091], [3.037, 8.769, 7.699], [9.813, 9.123, 5.85], [5.76, 9.564, 9.016], [6.858, 1.085, 3.985], [8.818, 5.09, 6.976], [9.163, 2.043, 1.932], [3.627, 1.452, 3.528], [2.395, 6.601, 3.255], [4.044, 5.986, 0.918], [6.028, 3.903, 1.996], [3.431, 4.123, 5.107]], "Ta": [[1.479, 0.223, 1.129], [10.111, 2.345, 9.007], [0.881, 6.857, 0.235], [7.187, 8.015, 4.17], [3.169, 1.437, 8.822], [8.102, 8.064, 8.66], [2.695, 4.461, 8.442]]}}, "run_times": ["a learned potential's quench at 7 K/ps in LAMMPS, 4 melts to a run, 4 runs (401 atoms): 5,272 to 5,319 s each on 4 vCPUs (AMD EPYC).", "a learned potential's quench of 6 small cells in LAMMPS (81 atoms): 233 s on 4 vCPUs (AMD EPYC).", "r²SCAN relaxation, 6 runs (75 to 83 atoms): 40 to 82 s each on 16 vCPUs (AMD EPYC, Intel Xeon).", "r²SCAN single point, 6 runs (75 to 83 atoms): 6 to 12 s each on 16 vCPUs (AMD EPYC, Intel Xeon).", "HSE06 single point, 6 runs (75 to 83 atoms): 13 to 23 s each on 16 vCPUs (AMD EPYC)."]}